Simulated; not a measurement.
{"film": "amorphous Ga₂O₃", "defect": "a doubly ionised oxygen vacancy", "series": "Oxygen vacancies in whole cells of amorphous In–Ga–Zn oxides, from film to film", "method": "Plane-wave PAW DFT in our DFT code, at the one k-point (¼, ¼, ¼) and at the film's own fixed lattice. r²SCAN found the structures, with the middle of a smooth cutoff at 330 eV in the searches and then at 540 eV. HSE06, DD-PBE0 and HISS are single points at those structures, at 510 eV. DD-PBE0 has 1/ε∞ = 0.307 of exact exchange, by the film's calculated ε∞, and HISS is a double range-separated hybrid. An even number of electrons was relaxed without spin, and then tested for a lower magnetic state in r²SCAN, but not in the hybrids. \"HSE06, relaxed\" has each structure converged again in HSE06. The search alone was at the k-point (½, ½, ½). A site is named by the metals about its O in the perfect film. A vacancy's site is the O's place that is left over when all O are matched to those by the least movement. The vacancy was relaxed at every O, and again with each near O halfway into it. Further starts came from a learned potential, which relaxed nine hard shakes at every O, and annealed the 16 lowest sites for 16 ps at up to 900 K. The neutral vacancy was relaxed at every O and about the lowest ionised forms, with metals drawn together, but had no anneal of its own, which may raise the level. A neutral form counts only if it keeps its electrons, though one that gives them to the conduction band may lie lower. A minimum or a hop wasn't kept if its atoms that move over 0.5 Å (16 or more, for a neutral form) form a chain across the cell, and so join their own images. A glass can relax for good when it's disturbed. So at low or limiting minima the defect was undone and the film relaxed, and any gain of over 0.05 eV was added back there, and at each minimum that is nearer to that film than to the first. That test can miss a gain, so a low site may still owe some of its depth to one. It can also find a gain that a form hadn't taken, which puts that form too high. A vacancy's O was put back in its own place and in other holes, 24 of them for the lowest sites. Hops between those minima were then tried in rounds, the likeliest to carry the flow first, by nudged elastic bands, and each saddle was converged and relaxed down both sides. It gets the lesser of their gains, and lies no lower than either. A converged elastic band also joins its own ends, at its top, and a low one that failed to was run longer, with twice the images. A band can step over a narrow saddle or a gain, or pass through a minimum or a hop that spans the cell, and so may join its ends too low. A minimum's chain across the cell was counted from the first film. But once the search had ended, up to two refused minima of charge +2 were tested further, if they lay over 0.05 eV under the lowest and had no chain as counted from a film that had relaxed for good. Each was kept if it stayed that low after more tests for a gain, and also after allowing for its change against plain vacancies in a cell four times as large. A gain that those tests found was also added back at any kept minimum that is nearer to its film than to every earlier one. The long-range barrier is the top of the lowest way that was found from a site to its own periodic image, over the cell's lowest site, without the zero-point energy. The diffusivity D is that of one defect in equilibrium on the whole periodic network, as the mean of three axes. The search aims at the lowest way in any direction, so D is often that of one channel, which repeats from cell to cell. Rates are from harmonic transition-state theory with quantum modes and no thermal expansion, times Skodje and Truhlar's tunnelling factor for a parabolic barrier. A prefactor is one saddle's rate divided by exp(−barrier/kT), so it includes the zero-point energy, which the barrier leaves out. Every method's rate has r²SCAN's prefactor, in which any other mode within 15 cm⁻¹ of zero counts as 15. The modes are the whole cell's, at the search's settings. A site's share of the time includes its vibrations' free energy, and a rate from the lowest site counts only for that site's share. Only the sites and saddles that matter most were converged at 540 eV, and have their own hybrids and modes. The rest keep the search's energies, moved as those moved on average, though a hybrid can reorder them by a few tenths of an eV. A linear fit of ours, of the hybrids' energies to interatomic distances, then picked any further minima of charge +2 that a hybrid might put under the lowest, and up to three of those were converged too. One was passed over if it lay in another relaxed film, or if its own or a neighbour's undoing showed a gain in r²SCAN, or by that fit one of over half its depth in a hybrid. No value is the fit's. It also picked saddles to converge, where their assumed heights made a hybrid's way across seem too low or too high. A step's free energy is never taken as lower than that of either end. Where unconverged minima more than halved D in that way, the weightiest were converged too. A missed hop would make D too low, and a missed deeper site too high. A real film also has rarer and deeper sites than one cell, and other defects that trap, so fewer defects should move more slowly there. A formation energy has the Fermi level at the same method's conduction edge, with the atoms at rest, counts O from ½O₂ and H from ½H₂, and has Kumagai and Oba's correction for a charge's images, as the mean over the cell's converged structures at that charge. The level is the Fermi level at which the lowest forms that were found at the two charges tie, wherever they lie in the cell. It's counted from that edge, so one in the gap is negative. D is the vacancy's, as the net flow of O that it carries, and not a tracer's. D at the edge is for the Fermi level at the conduction edge, if the ionised vacancy freely becomes the cell's lowest neutral one, which is assumed not to move. That one's hops would raise it, and a lower neutral form would lower it. It leaves out the charge +1, and the change in vibrations between those two. In, Ga and Zn count as bonded to O within 2.65, 2.35 and 2.5 Å, and to H within 2.45, 2.2 and 2.25. A bond to O is broken or made if it passes that by 0.15 Å on both sides.", "film's_making": "The film is modelled by 8 cubic, periodic and stoichiometric cells of 180 atoms, with no surface and no hydrogen of their own. A learned potential cooled each from a melt, at 10 K/ps from 1,900 to 700 K, at no pressure. r²SCAN relaxed the cells to zero pressure, though a cube keeps a shear stress of about 1 GPa, and aged them: it put a vacancy (neutral, and +2) or a proton at each O, or a hydride beside each metal atom, relaxed, undid that and relaxed again, and kept any form that was over 0.04 eV lower with no O–O or metal–metal bond. A wider search can still find lower ones. A sputtered or ALD film isn't made so, and its structure may differ.", "known_errors": "An ionised vacancy's change fills much of so small a cell, so one cell's figures are rough. In six cells of different compositions, r²SCAN's search went on with more starts at every O, about 65% more hops and a longer anneal at 1,000 K. That found a lower way across in three, by 0.10 to 0.32 eV, and moved the barrier by 0.13 eV (root mean square; 9%) and D at 300 °C by 0.9 of a decade. In 12 cells the lowest site and the two weightiest saddles were converged again in a cell eight times as large, in r²SCAN at the lower cutoff and with no new search. The heights of 19 saddles moved by 0.27 eV (root mean square; 19% of the mean barrier), and by up to 0.8, while 5 didn't converge. None of those cells was of lowered density. A minimum that is nearer to several relaxed films than to the first takes the greatest of their gains, which may be too much. At the search's own sites every method takes r²SCAN's gain, which the lowest has in about a third of the cells. Some of a site's depth in a hybrid may be a gain of the film's that r²SCAN lacks. The remaining tests were of single hops in such films. At the full cutoff and with opposite finite differences, 12 hops' r²SCAN prefactors moved by 0.08 of a decade (root mean square; 20%), but the harmonic approximation itself wasn't tested. At the same structures, 31 r²SCAN barriers differed in VASP by 0.05 eV (root mean square; 6%). Against the RPA at the same structures, 36 barriers of defects with H were on average 12% lower in r²SCAN, and 7 to 8% in HSE06 and DD-PBE0, while HISS's scattered by 12%. For 24 of bare vacancies, the root mean square difference was 5% in HSE06 and DD-PBE0, 10% in r²SCAN and 14% in HISS.", "lab_check": "We found no measured barrier or rate that is known to be this defect's, so these values are unchecked. Models of films' anneals and transistors' drift that were built on like calculations have missed their tests against measurements.", "cell": {"name": "cell 2", "atoms": "Ga72 O108", "side_Å": 12.88, "film's_density_g/cm³": 5.26, "defects_per_cm³": "5e+20"}, "search": "861 relaxations and 619 tried hops gave 605 minima and 350 saddles that were kept. Of those, 5 sites and 13 tops were converged at 540 eV and kept, which in r²SCAN at 300 °C have 99% of the defect's time and 97% of the resistance. The main ones are given.", "lowest_sites": [{"site": "O 131 (Ga3)", "film's_change": {"furthest_move": "Ga by 1.31 Å", "move_over_0.5_Å": "8 Ga and 8 O", "bonds_broken": "9 Ga–O", "bonds_made": "9 Ga–O"}, "over_the_lowest_eV": {"r²SCAN": 0.0, "HSE06": 0.0, "DD-PBE0": 0.0, "HISS": 0.0, "HSE06, relaxed": 0.0}, "share_of_the_defect's_time_in_r²SCAN": {"100 °C": "95%", "400 °C": "41%"}}, {"site": "O 101 (Ga4)", "film's_change": {"furthest_move": "Ga by 1.28 Å", "move_over_0.5_Å": "8 Ga and 8 O", "bonds_broken": "11 Ga–O", "bonds_made": "9 Ga–O"}, "over_the_lowest_eV": {"r²SCAN": 0.24, "HSE06": 0.23, "DD-PBE0": 0.24, "HISS": 0.2, "HSE06, relaxed": 0.23}, "share_of_the_defect's_time_in_r²SCAN": {"100 °C": "4%", "400 °C": "52%"}}], "lowest_way_across_in_r²SCAN": {"steps": 20, "sites": "O 113 (Ga3), O 131 (Ga3), O 96 (Ga3), O 101 (Ga4), O 78 (Ga4), O 101 (Ga4), O 170 (Ga3), O 85 (Ga3), O 152 (Ga3), O 113 (Ga3)"}, "limiting_steps": [{"step": "the film rearranges about the defect", "top": "a saddle", "sites": ["Ga3"], "O_moves_Å": 1.13, "film's_change": {"furthest_move": "Ga by 1.34 Å", "move_over_0.5_Å": "1 Ga and 2 O", "bonds_broken": "2 Ga–O", "bonds_made": "3 Ga–O"}, "moving_O's_metals": "Ga at 1.82 Å (4 O), Ga at 1.85 Å (5 O)", "atoms_within_3.5_Å_of_the_moving_O_xyz": "O 0.00 0.00 0.00; Ga -0.76 1.65 -0.10; Ga 1.80 0.17 -0.41; O 1.67 1.68 0.83; O 1.41 -1.60 -1.41; Ga -0.64 -1.29 2.16; O -1.69 -0.93 -2.10; O -0.02 -2.64 1.15; O -0.98 2.12 1.71; O -2.26 -0.59 1.83; O 0.61 -0.13 2.91; O -2.47 1.54 -0.75; Ga -0.03 -1.61 -2.60; Ga 0.73 1.74 2.51; O 0.07 2.92 -1.24; O 2.34 1.25 -1.83; Ga 1.28 -2.96 -0.16", "imaginary_wavenumber_cm⁻¹": 115, "over_the_lowest_site_eV": {"r²SCAN": 1.86, "HSE06": 1.84, "DD-PBE0": 1.85, "HISS": 1.88, "HSE06, relaxed": 1.84}, "prefactor_from_r²SCAN's_lowest_site_THz": {"100 °C": 10.0, "200 °C": 11.0, "300 °C": 11.0, "400 °C": 11.0}, "share_of_the_network's_resistance_in_r²SCAN": {"100 °C": "76%", "400 °C": "50%"}, "sets_the_barrier_in": ["r²SCAN", "HSE06", "HSE06, relaxed"]}, {"step": "the film rearranges about the defect", "top": "a saddle", "sites": ["Ga3"], "O_moves_Å": 1.08, "film's_change": {"furthest_move": "Ga by 1.31 Å", "move_over_0.5_Å": "1 Ga and 1 O", "bonds_broken": "2 Ga–O", "bonds_made": "3 Ga–O"}, "moving_O's_metals": "Ga at 1.83 Å (4 O), Ga at 1.84 Å (5 O)", "atoms_within_3.5_Å_of_the_moving_O_xyz": "O 0.00 0.00 0.00; Ga -0.73 1.67 -0.14; Ga 1.78 0.22 -0.39; O 1.67 1.77 0.79; O 1.37 -1.64 -1.43; Ga -0.64 -1.30 2.15; O -1.00 2.11 1.68; O -0.05 -2.65 1.13; O -1.73 -0.95 -2.11; O 0.62 -0.14 2.88; O -2.28 -0.63 1.85; O -2.44 1.56 -0.82; Ga -0.08 -1.64 -2.59; Ga 0.74 1.75 2.47; O 0.09 2.88 -1.31; O 2.36 1.22 -1.85; Ga 1.25 -2.99 -0.17", "imaginary_wavenumber_cm⁻¹": 112, "over_the_lowest_site_eV": {"r²SCAN": 1.91, "HSE06": 1.91, "DD-PBE0": 1.92, "HISS": 1.99, "HSE06, relaxed": 1.91}, "prefactor_from_r²SCAN's_lowest_site_THz": {"100 °C": 14.0, "200 °C": 15.0, "300 °C": 15.0, "400 °C": 15.0}, "share_of_the_network's_resistance_in_r²SCAN": {"100 °C": "20%", "400 °C": "28%"}}, {"step": "the film rearranges about the defect", "top": "a saddle", "sites": ["Ga3", "Ga3"], "O_moves_Å": 1.44, "film's_change": {"furthest_move": "O by 1.44 Å", "move_over_0.5_Å": "4 O and 2 Ga", "bonds_broken": "3 Ga–O", "bonds_made": "3 Ga–O"}, "moving_O's_metals": "Ga at 1.78 Å (4 O), Ga at 1.81 Å (4 O)", "atoms_within_3.5_Å_of_the_moving_O_xyz": "O 0.00 0.00 0.00; Ga 1.55 0.62 0.61; Ga -0.60 -0.93 -1.43; O -2.33 -0.39 -1.03; O 2.29 -0.91 1.24; Ga -0.89 2.35 1.16; O 1.03 1.93 1.91; O 2.36 1.80 -0.50; Ga 1.08 -2.33 1.58; O 0.25 -0.30 -3.00; O -0.45 -1.96 2.51; O -2.58 2.09 0.54; O -0.78 -2.76 -1.81; O -0.09 3.40 -0.10; Ga -3.05 1.29 -1.13", "imaginary_wavenumber_cm⁻¹": 77, "over_the_lowest_site_eV": {"r²SCAN": 1.74, "HSE06": 1.68, "DD-PBE0": 1.62, "HISS": 1.58, "HSE06, relaxed": 1.68}, "prefactor_from_r²SCAN's_lowest_site_THz": {"100 °C": 23.0, "200 °C": 28.0, "300 °C": 32.0, "400 °C": 35.0}, "share_of_the_network's_resistance_in_r²SCAN": {"100 °C": "1%", "400 °C": "6%"}}], "long-range_barrier_eV": {"r²SCAN": 1.85, "HSE06": 1.84, "DD-PBE0": 1.85, "HISS": 1.91, "HSE06, relaxed": 1.84}, "its_range_across_methods": {"eV": 0.07, "percent_of_their_mean": 4}, "that_barrier_plus_the_lowest_site's_formation_energy_eV": {"r²SCAN": 4.84, "HSE06": 5.21, "DD-PBE0": 6.41, "HISS": 6.43, "HSE06, relaxed": 5.26}, "plainly_relaxed_vacancies_over_the_lowest_site_in_r²SCAN_eV": {"least": 0.27, "median": 2.21}, "level_(+2/0)_between_the_lowest_forms,_from_the_conduction_edge_eV": {"r²SCAN": -0.02, "HSE06": -0.3, "DD-PBE0": -0.85, "HISS": -0.71, "HSE06, relaxed": -0.32}, "diffusivity": {"100 °C": {"log10_of_D_in_cm²/s": {"r²SCAN": -26.2, "HSE06": -26.0, "DD-PBE0": -26.1, "HISS": -26.6, "HSE06, relaxed": -26.0}, "range_in_decades": 0.6, "log10_of_D_at_the_edge": {"r²SCAN": -26.8, "HSE06": -34.1, "DD-PBE0": -49.1, "HISS": -45.7, "HSE06, relaxed": -34.7}}, "200 °C": {"log10_of_D_in_cm²/s": {"r²SCAN": -20.9, "HSE06": -20.8, "DD-PBE0": -20.8, "HISS": -21.4, "HSE06, relaxed": -20.8}, "range_in_decades": 0.6, "log10_of_D_at_the_edge": {"r²SCAN": -21.4, "HSE06": -27.0, "DD-PBE0": -38.9, "HISS": -36.2, "HSE06, relaxed": -27.5}}, "300 °C": {"log10_of_D_in_cm²/s": {"r²SCAN": -17.6, "HSE06": -17.4, "DD-PBE0": -17.5, "HISS": -18.0, "HSE06, relaxed": -17.4}, "range_in_decades": 0.6}, "400 °C": {"log10_of_D_in_cm²/s": {"r²SCAN": -15.3, "HSE06": -15.1, "DD-PBE0": -15.2, "HISS": -15.7, "HSE06, relaxed": -15.2}, "range_in_decades": 0.6, "log10_of_D_at_the_edge": {"r²SCAN": -15.5, "HSE06": -19.2, "DD-PBE0": -27.6, "HISS": -25.7, "HSE06, relaxed": -19.5}}}, "Arrhenius_fit_of_D": {"activation_energy_eV": {"r²SCAN": 1.82, "HSE06": 1.81, "DD-PBE0": 1.81, "HISS": 1.81, "HSE06, relaxed": 1.8}, "log10_of_D0_in_cm²/s": {"r²SCAN": -1.6, "HSE06": -1.5, "DD-PBE0": -1.6, "HISS": -2.1, "HSE06, relaxed": -1.6}}, "notes": ["The defect was undone at 78 minima of charge +2, and the film gained under 0.05 eV at each.", "In DD-PBE0 and HISS the barrier rests on a top that has only the search's energy, moved as the others' were.", "At 1 of the sites and tops that matter the run at the full cutoff failed or moved away, so the search's energy stands in."], "run_times": ["rough r²SCAN relaxations of a search, in our DFT code, 222 runs (180 atoms): 52 to 765 s each on 4 vCPUs (AMD EPYC, Intel Xeon).", "rough r²SCAN searches for saddles, from guesses or nudged elastic bands, with their descents, in our DFT code, 207 runs (179 atoms): 347 to 4,453 s each on 4 vCPUs (AMD EPYC, Intel Xeon).", "r²SCAN relaxation and single point, in our DFT code, 5 runs (179 atoms): 10 to 13 s each on one H200.", "single points in HSE06, DD-PBE0, HISS, with the search for lower states, in our DFT code, 12 runs (179 atoms): 33 to 41 s each on one H200.", "HSE06 relaxation and single point, in our DFT code, 5 runs (179 atoms): 18 to 22 s each on one H200.", "the whole cell's rough r²SCAN force constants, by finite differences, in our DFT code, 13 runs (179 atoms): 105 to 136 s each on one H200.", "r²SCAN saddle search and single point, in our DFT code, 7 runs (179 atoms): 11 to 13 s each on one H200.", "HSE06 saddle search and single point, in our DFT code, 7 runs (179 atoms): 21 to 27 s each on one H200.", "the molecule O₂ in each method, in our DFT code (2 atoms): 46 s on one H200.", "r²SCAN saddle search and single point, in our DFT code, 6 runs (179 atoms): 211 to 411 s each on 8 vCPUs (AMD EPYC, Intel Xeon).", "single points in HSE06, DD-PBE0, HISS, with the search for lower states, in our DFT code, 6 runs (179 atoms): 38 to 43 s each on one H100.", "HSE06 saddle search and single point, in our DFT code, 6 runs (179 atoms): 23 to 36 s each on one H100.", "the whole cell's rough r²SCAN force constants, by finite differences, in our DFT code, 6 runs (179 atoms): 116 to 139 s each on one H100."]}